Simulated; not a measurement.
{"title": "I dissolved in RhAl, between its sites and at its vacancies", "series": ["I in intermetallic compounds, at vacancies", "I in intermetallic compounds, between the sites", "Light impurities in RhAl, at Al vacancies", "Light impurities in RhAl, at Rh vacancies", "Light impurities in RhAl, between the sites"], "method": "Plane-wave PAW DFT in VASP 6.6.1, in a neutral periodic cell of the ideal crystal, of fixed size, with no spin–orbit coupling. The supercells have no spin, though PBEsol tested the guest's main structures for a moment. The learned potentials PET-OMat-S 1.0 and PET-MAD-S 1.6 proposed structures and shaped the optimiser's steps, and give none of the values. r²SCAN relaxed them with quicker settings: a coarse 2×2×2 k-mesh, a smearing of 0.2 eV, a cutoff of 400 eV, and softer PAW datasets, some with fewer semicore shells. Those also gave the guest's force constants, by central differences with the host held still. Its final energies are single points at 500 eV, with the recommended or harder datasets, on a 5×5×5 mesh in the coarse mesh's density (Harris's energy), extrapolated from a smearing of 0.1 eV to none. For those each structure was given any symmetry that it had within 0.1 Å, and stretched to those datasets' lattice, which was relaxed at 800 eV. r²SCAN+rVV10, PBEsol and RPBE gave single points at those structures on the coarse mesh, stretched to each one's own lattice (for r²SCAN+rVV10 only to first order, by the pressure), and take r²SCAN's correction for the mesh and its force constants. Each relaxed its own gases and elements.", "search": "Each potential relaxed the guest from starts all over the crystal and within 2.8 Å of each vacancy, and shook the lowest forms. Forms with a neighbour of another element in the vacancy, and the guest at that neighbour's site, were also sought. r²SCAN screened the unlike low ones by single points, and relaxed the likeliest. A lower form can be missed, and the guest meets no other defect or guest. Twenty random cases were searched again, harder and from another seed but with the same potentials. They gave no lower interstitial, and one trap that was 0.04 eV lower. ", "definitions": "A solution energy is that of putting one guest atom in the crystal, in the lowest form found, and is positive where that costs energy. It's static unless it has the zero-point energies, of the guest and the gas alone. At a vacancy the guest may take the empty site or lie beside it, and the removed atom joins its own pure element (face-centred cubic Al; face-centred cubic Rh), so those energies are lower in a crystal that is poor in that element, and the sites are not for one equilibrium. A binding energy is that gained when an interstitial guest meets a vacancy that is already there. A solubility is the guests per host atom in equilibrium with 1 bar of each named gas, for an ideal gas and guests that don't meet. Above about −2 it only says how far the guest's activity must fall for the solution to be dilute, and any compound that the guest forms with the host would cap it. Values at a temperature count the guest's own harmonic vibrations and its equivalent places, but not the host's vibrations, expansion, melting or changes of phase, which can be worth a decade or two. A relaxation volume is the defect's swelling of the crystal at a fixed shape: the rise in the cell's pressure times its volume, over the bulk modulus for an even scaling of the perfect crystal. A free crystal's can differ much where the crystal is anisotropic or its atoms shift under pressure, and a small one even in sign. The strain energy is roughly what the even swelling would release, and hasn't been taken off.", "known_errors": "We found no sound measurement for this sort of guest and host, so these values are unchecked. In tests, a still finer mesh moved solution and binding energies by up to 0.07 eV (6%) in eight cases, harder datasets at 600 eV by up to 0.04 eV (1%) in six, and a self-consistent density moved five solution energies by up to 0.03 eV (1%). Seventeen metals' vacancies were within 3% of a second program's. The fine mesh's own correction can be 0.6 eV (20 to 60%), so the other methods, which borrow it, aren't wholly independent. The cell's size wasn't tested. Relaxation volumes come from the coarse mesh, and were up to 12% off for five interstitials, and probably about 20% for copper's vacancy, though one doubtful test gave 50%.", "doubts": ["Some of these results are doubtful; see the notes after them."], "host": {"name": "RhAl", "structure": "CsCl type", "space_group": "Pm-3m (221)", "r²SCAN lattice constants, Å": [2.979, 2.979, 2.979], "r²SCAN bulk modulus, under a uniform stretch with no relaxation, GPa": 214, "supercell": "108 sites, about 13 Å or more from their images", "formation energy, eV per atom": {"r²SCAN": -1.17, "r²SCAN+rVV10": -1.16, "PBEsol": -1.09, "RPBE": -1.07}, "r²SCAN mean Bader charges, e": {"Rh": -2.08, "Al": 2.08}}, "forms": {"as an interstitial": {"solution energy, eV": {"from I₂ gas": {"static": {"r²SCAN": 12.53, "r²SCAN+rVV10": 12.49, "PBEsol": 11.51, "RPBE": 11.43}, "with zero-point energies": {"r²SCAN": 12.56, "r²SCAN+rVV10": 12.52, "PBEsol": 11.54, "RPBE": 11.47}}, "from HI, leaving H₂": {"static": {"r²SCAN": 12.6, "r²SCAN+rVV10": 12.55, "PBEsol": 11.6, "RPBE": 11.47}, "with zero-point energies": {"r²SCAN": 12.63, "r²SCAN+rVV10": 12.59, "PBEsol": 11.63, "RPBE": 11.51}}}, "agreement": "r²SCAN, r²SCAN+rVV10, PBEsol and RPBE put the static solution energy from I₂ gas from 11.43 to 12.53 eV, a spread of 9% of r²SCAN's value.", "log₁₀ of the solubility in this form": {"under I₂": {"100 °C": {"r²SCAN": -174.2, "r²SCAN+rVV10": -173.7, "PBEsol": -160.5, "RPBE": -159.5}, "400 °C": {"r²SCAN": -98.6, "r²SCAN+rVV10": -98.3, "PBEsol": -91.0, "RPBE": -90.4}, "800 °C": {"r²SCAN": -63.5, "r²SCAN+rVV10": -63.3, "PBEsol": -58.7, "RPBE": -58.4}}, "under HI and H₂": {"100 °C": {"r²SCAN": -175.9, "r²SCAN+rVV10": -175.2, "PBEsol": -162.3, "RPBE": -160.7}, "400 °C": {"r²SCAN": -99.8, "r²SCAN+rVV10": -99.4, "PBEsol": -92.2, "RPBE": -91.3}, "800 °C": {"r²SCAN": -64.4, "r²SCAN+rVV10": -64.1, "PBEsol": -59.6, "RPBE": -59.1}}}, "r²SCAN's lowest form": {"form": "The guest lies 1.52 Å from the nearest site, which is one of Al. Sites with no atom of their own within 0.7 Å: Al (1.5 Å from the guest), Al (1.5 Å from the guest). An atom of Al (2.3 Å from the guest) lies off the sites, or shares one. An atom of Al (2.3 Å from the guest) lies off the sites, or shares one.", "guest's nearest atoms' distances, Å": {"Al": [2.31, 2.31], "Rh": [2.41, 2.41, 2.57, 2.57]}, "guest's Bader charge, e": -0.53, "guest's Bader volume, Å³": 19.6, "quanta of the guest's vibrations, meV": [24, 24, 32], "relaxation volume, Å³": 43.4, "strain energy of the fixed cell, eV": 0.88, "atoms around the guest (x y z from it, Å)": "Al -0.42 0.00 2.27; Al -0.42 0.00 -2.27; Rh 1.49 -1.89 0.00; Rh 1.49 1.89 0.00; Rh -2.04 1.57 0.00; Rh -2.04 -1.57 0.00; Al 2.71 0.00 -1.45; Al 2.71 0.00 1.45; Al -0.31 -2.99 -1.48; Al -0.31 -2.99 1.48; Al -0.31 2.99 -1.48; Al -0.31 2.99 1.48"}}, "at the Al vacancy": {"lone vacancy's formation energy, eV": {"r²SCAN": 2.05, "r²SCAN+rVV10": 2.14, "PBEsol": 2.15, "RPBE": 1.8}, "solution energy, with the making of the vacancy, eV": {"from I₂ gas": {"static": {"r²SCAN": 7.17, "r²SCAN+rVV10": 6.96, "PBEsol": 6.01, "RPBE": 6.47}, "with zero-point energies": {"r²SCAN": 7.19, "r²SCAN+rVV10": 6.98, "PBEsol": 6.03, "RPBE": 6.48}}, "from HI, leaving H₂": {"static": {"r²SCAN": 7.25, "r²SCAN+rVV10": 7.03, "PBEsol": 6.1, "RPBE": 6.5}, "with zero-point energies": {"r²SCAN": 7.27, "r²SCAN+rVV10": 7.05, "PBEsol": 6.11, "RPBE": 6.52}}}, "binding energy, eV": {"static": {"r²SCAN": 7.4, "r²SCAN+rVV10": 7.66, "PBEsol": 7.64, "RPBE": 6.77}, "with zero-point energies": {"r²SCAN": 7.42, "r²SCAN+rVV10": 7.68, "PBEsol": 7.66, "RPBE": 6.78}}, "agreement": "r²SCAN, r²SCAN+rVV10, PBEsol and RPBE put the static binding energy from 6.77 to 7.66 eV, a spread of 12% of r²SCAN's value.", "log₁₀ of the vacancies per host atom that would trap half of the guests": {"100 °C": {"r²SCAN": -99.8, "r²SCAN+rVV10": -103.3, "PBEsol": -103.1, "RPBE": -91.2}, "400 °C": {"r²SCAN": -55.3, "r²SCAN+rVV10": -57.2, "PBEsol": -57.1, "RPBE": -50.5}, "800 °C": {"r²SCAN": -34.6, "r²SCAN+rVV10": -35.8, "PBEsol": -35.7, "RPBE": -31.6}}, "in r²SCAN": {"form": "The guest is on a site of Al, 0.0 Å from its centre.", "guest's nearest atoms' distances, Å": {"Rh": [2.69, 2.69, 2.69, 2.69, 2.69, 2.69, 2.69, 2.69], "Al": [3.04, 3.04, 3.04, 3.04, 3.04, 3.04]}, "guest's Bader charge, e": 0.02, "guest's Bader volume, Å³": 17.9, "quanta of the guest's vibrations, meV": [17, 17, 17], "relaxation volume, Å³": 15.3, "strain energy of the fixed cell, eV": 0.11, "atoms around the guest (x y z from it, Å)": "Rh 1.55 -1.55 -1.55; Rh -1.55 1.55 -1.55; Rh 1.55 1.55 1.55; Rh -1.55 -1.55 -1.55; Rh 1.55 -1.55 1.55; Rh -1.55 1.55 1.55; Rh -1.55 -1.55 1.55; Rh 1.55 1.55 -1.55; Al 0.00 -3.04 0.00; Al 0.00 0.00 3.04; Al -3.04 0.00 0.00; Al 0.00 0.00 -3.04; Al 3.04 0.00 0.00; Al 0.00 3.04 0.00"}}, "at the Rh vacancy": {"lone vacancy's formation energy, eV": {"r²SCAN": 1.96, "r²SCAN+rVV10": 2.02, "PBEsol": 1.9, "RPBE": 1.78}, "solution energy, with the making of the vacancy, eV": {"from I₂ gas": {"static": {"r²SCAN": 8.1, "r²SCAN+rVV10": 7.89, "PBEsol": 7.0, "RPBE": 7.46}, "with zero-point energies": {"r²SCAN": 8.12, "r²SCAN+rVV10": 7.9, "PBEsol": 7.02, "RPBE": 7.48}}, "from HI, leaving H₂": {"static": {"r²SCAN": 8.18, "r²SCAN+rVV10": 7.95, "PBEsol": 7.08, "RPBE": 7.5}, "with zero-point energies": {"r²SCAN": 8.19, "r²SCAN+rVV10": 7.97, "PBEsol": 7.1, "RPBE": 7.52}}}, "binding energy, eV": {"static": {"r²SCAN": 6.39, "r²SCAN+rVV10": 6.62, "PBEsol": 6.41, "RPBE": 5.75}, "with zero-point energies": {"r²SCAN": 6.4, "r²SCAN+rVV10": 6.64, "PBEsol": 6.42, "RPBE": 5.77}}, "agreement": "r²SCAN, r²SCAN+rVV10, PBEsol and RPBE put the static binding energy from 5.75 to 6.62 eV, a spread of 14% of r²SCAN's value.", "log₁₀ of the vacancies per host atom that would trap half of the guests": {"100 °C": {"r²SCAN": -86.1, "r²SCAN+rVV10": -89.3, "PBEsol": -86.4, "RPBE": -77.6}, "400 °C": {"r²SCAN": -47.7, "r²SCAN+rVV10": -49.4, "PBEsol": -47.8, "RPBE": -42.9}, "800 °C": {"r²SCAN": -29.8, "r²SCAN+rVV10": -30.9, "PBEsol": -29.9, "RPBE": -26.9}}, "in r²SCAN": {"form": "The guest is on a site of Rh, 0.0 Å from its centre.", "guest's nearest atoms' distances, Å": {"Al": [2.75, 2.75, 2.75, 2.75, 2.75, 2.75, 2.75, 2.75], "Rh": [3.01, 3.01, 3.01, 3.01, 3.01, 3.01]}, "guest's Bader charge, e": -0.98, "guest's Bader volume, Å³": 23.2, "quanta of the guest's vibrations, meV": [17, 17, 17], "relaxation volume, Å³": 16.7, "strain energy of the fixed cell, eV": 0.13, "atoms around the guest (x y z from it, Å)": "Al -1.59 1.59 1.59; Al 1.59 -1.59 1.59; Al -1.59 -1.59 -1.59; Al -1.59 -1.59 1.59; Al 1.59 1.59 -1.59; Al 1.59 1.59 1.59; Al -1.59 1.59 -1.59; Al 1.59 -1.59 -1.59; Rh 0.00 0.00 3.01; Rh -3.01 0.00 0.00; Rh 0.00 -3.01 0.00; Rh 0.00 3.01 0.00; Rh 0.00 0.00 -3.01; Rh 3.01 0.00 0.00"}}}, "notes_on_the_results": {"doubts": ["The fixed cell holds 0.88 eV of strain with the lowest interstitial, and in a larger one its energy would probably be lower by half of that or more."]}, "run_times": ["a perfect crystal, relaxed in r²SCAN in VASP, 4 runs (1 to 2 atoms): 44 to 87 s each on 32 vCPUs (AMD EPYC, Intel Xeon).", "a perfect crystal, relaxed in PBEsol in VASP, 3 runs (1 to 2 atoms): 27 to 45 s each on 32 vCPUs (AMD EPYC).", "a perfect crystal, relaxed in RPBE in VASP, 3 runs (1 to 2 atoms): 27 to 59 s each on 32 vCPUs (AMD EPYC).", "a perfect crystal, relaxed in r²SCAN+rVV10 in VASP, 3 runs (1 to 2 atoms): 52 to 92 s each on 32 vCPUs (AMD EPYC).", "a reference gas, relaxed in r²SCAN in VASP, with its vibrations, 3 runs (2 atoms): 191 to 381 s each on 16 vCPUs (AMD EPYC, Intel Xeon).", "a reference gas, relaxed in PBEsol in VASP, with its vibrations, 3 runs (2 atoms): 65 to 195 s each on 16 vCPUs (AMD EPYC).", "a reference gas, relaxed in RPBE in VASP, with its vibrations, 3 runs (2 atoms): 65 to 102 s each on 16 vCPUs (AMD EPYC).", "a reference gas, relaxed in r²SCAN+rVV10 in VASP, with its vibrations, 3 runs (2 atoms): 435 to 550 s each on 16 vCPUs (AMD EPYC, Intel Xeon).", "single points in r²SCAN and r²SCAN+rVV10 in VASP, with Bader charges by critic2, and r²SCAN's levels on the fine mesh, 7 runs (107 to 109 atoms): 2,044 to 8,364 s each on 32 vCPUs (AMD EPYC, Intel Xeon).", "a PBEsol single point in VASP, on the coarse mesh, 7 runs (107 to 109 atoms): 575 to 939 s each on 16 vCPUs (AMD EPYC, Intel Xeon).", "a RPBE single point in VASP, on the coarse mesh, 7 runs (107 to 109 atoms): 610 to 1,059 s each on 16 vCPUs (AMD EPYC, Intel Xeon).", "a search for forms and paths with the learned potential PET-OMat-S 1.0, which only proposes structures (109 atoms): 738 s on 8 vCPUs (AMD EPYC).", "a search for forms and paths with the learned potential PET-MAD-S 1.6, which only proposes structures (109 atoms): 798 s on 8 vCPUs (Intel Xeon).", "the choice of the next runs, with any further paths from the learned potential PET-OMat-S 1.0, 4 runs: 2 to 9 s each on 4 vCPUs (AMD EPYC, Intel Xeon).", "a r²SCAN single point in VASP, to screen a proposed structure, 27 runs (107 to 109 atoms): 376 to 1,071 s each on 16 vCPUs (AMD EPYC, Intel Xeon).", "a r²SCAN relaxation in VASP, with the guest's force constants, 3 runs (108 to 109 atoms): 1,193 to 1,873 s each on 32 vCPUs (AMD EPYC).", "a r²SCAN search for a saddle in VASP, with the guest's force constants and a descent to its ends (109 atoms): 3,752 s on 32 vCPUs (AMD EPYC).", "PBEsol single points in VASP, with and without spin, 4 runs (108 to 109 atoms): 979 to 1,582 s each on 16 vCPUs (AMD EPYC, Intel Xeon).", "a search for single sites' forms with the learned potential PET-MAD-S 1.6, which only proposes structures, 2 runs (107 atoms): 207 to 597 s each on 4 vCPUs (AMD EPYC).", "a search for single sites' forms with the learned potential PET-OMat-S 1.0, which only proposes structures, 2 runs (107 atoms): 274 to 475 s each on 4 vCPUs (AMD EPYC).", "a r²SCAN relaxation in VASP, 2 runs (107 atoms): 581 to 623 s each on 32 vCPUs (AMD EPYC, Intel Xeon).", "a search for the guest's forms at a vacancy with the learned potential PET-OMat-S 1.0, which only proposes structures, 4 runs (108 atoms): 74 to 131 s each on 8 vCPUs (AMD EPYC, Intel Xeon).", "a search for the guest's forms at a vacancy with the learned potential PET-MAD-S 1.6, which only proposes structures, 2 runs (108 atoms): 191 to 218 s each on 8 vCPUs (AMD EPYC)."]}